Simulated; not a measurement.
{"material": "Fm-3m HoTe(100) on I4/mmm Sr₃Ti₂O₇(001)", "family": "metals on semiconductors and insulators", "design": {"substrate": "Sr3Ti2O7", "film": "HoTe", "fit": 1}, "method": "One abrupt interface between two stoichiometric slabs in vacuum, at 0 K, with the film strained to the substrate. Indices are on the axes of each space group's standard setting. Each crystal was relaxed beforehand in r²SCAN+rVV10 in VASP. The learned potential PET-MAD ranked its faces and endings, and with D3 chose the arrangement, and but for magnetic metals and some other magnets set the film's thinning and inner displacements and each slab's far face, which DFT holds as they are. r²SCAN+rVV10 in our DFT code (PAW, 480 eV, dipole correction) relaxed up to 6 Å on each side of the interface, and the same atoms of each slab alone, for up to three pairs of endings. The values are those of the pair with the highest work of separation less the cost of its two cuts, which is the potential's less what the bare slabs gain in DFT. Band edges are those of the unstrained bulk crystals in HSE06, plus any spin–orbit shift from r²SCAN in VASP, lined up by the atoms' potentials in each slab's middle, and followed to the interface along any field there.", "check_against_measurements": {"summary": "The barriers were compared with published measurements on 249 pairs, whatever face was measured and with a pair's two barriers related by its measured gap, and were 0.45 eV off for electrons and 0.53 for holes (root mean square), with the largest misses on wide gaps. Their differences between two substrates under one metal beat predicting none, though for electrons only narrowly without the gaps of over 5 eV, but those between two metals on one substrate didn't: they were 0.44 eV off against 0.38, though 70% of those measured at 0.2 eV or more had the right sign. The works were compared with those of 62 pairs, mostly from liquid drops on ceramics or glass and then raised by 28% (the median by which the solid metals' calculated surface energies exceed their liquids' measured surface tensions), and were 0.76 J/m² too high on average, most of all on nitrides, SiC and diamond, and their differences were worse than predicting none (1.04 against 0.54 J/m²). The dipole is unchecked. Where two metals' barriers were calculated to differ by 0.65 eV or more, the measured difference was typically a third of that, so a ranking of metals is the calculation's, and may not hold in real contacts. The 25 electron barriers that were calculated at 0.6 eV or less, with 1.5 eV or more for holes, were 0.5 eV too low on average. About a fifth of the library was added after this comparison: most of its magnets, ordered alloys and semimetals, every crystal of over 24 atoms, and those with Pr, Nd or a noble gas. Eleven electron barriers with those metals, seven of them Cr's, were then 0.77 eV off, or 0.43 without Cr on BN, which was 2.2 eV too low. Three more were stopped unfinished.", "properties": {"electron barrier": {"bar": "missed, with an error in a change of substrate of 0.63 eV, against a bar of 0.40 and 1.31 for predicting no change", "least_change_taken_as_resolved": "0.65 eV"}, "hole barrier": {"bar": "missed, with an error in a change of substrate of 0.80 eV, against a bar of 0.40 and 1.71 for predicting no change", "least_change_taken_as_resolved": "0.8 eV"}}, "failed": {"a barrier's change between two metals on one substrate": "an error of 0.44 eV, against a bar of 0.40 and 0.38 for predicting no change", "work of separation": "an error in a change of 1.04 J/m², against a bar of 0.45 and 0.54 for predicting no change"}}, "known_limit": "Against measurements of liquid metals on crystals with a gap, this method's works of separation did worse than predicting no change. They are those of ideal, clean faces, and can be many times the measured ones, above all on diamond, SiC and nitrides. Where our DFT code holds a lanthanide's 4f shell in the core, it uses pslibrary's PAW files with an added f projector. That projector was set by agreement with VASP, so a repeat in VASP isn't wholly independent. Our DFT code often warns that a k-mesh, which is shifted off Γ, lacks the crystal's symmetry. For 107 bulk crystals with that warning, the HSE06 gaps were within 0.1 eV of VASP's. Its effect on the slabs is untested.", "warnings": ["The 4f electrons of Ho are held in the core, as for a trivalent atom, by pslibrary's PAW files with an added f projector that was set by agreement with VASP.", "Nothing tests how far the two crystals would react in time, or whether this interface could be grown. Other faces, endings or oxygen contents can give very different values."], "caution": "Some of these results are doubtful; see the notes after them.", "substrate": {"formula": "Sr3Ti2O7", "space_group": "I4/mmm", "lattice_lengths_A": [3.896, 3.896, 20.329], "face": "(001)", "cells_in_the_ending": 1, "outer_planes_before_relaxing": "SrO, TiO₂ at 2.0 Å", "on_the_relaxed_bare_face": "each element's outermost atom lies at a depth of 0.0 Å for O, 0.2 Å for Sr and 1.9 Å for Ti", "hse06_gap_eV": 3.45, "r2scan_rvv10_gap_without_spin_orbit_coupling_eV": 2.35, "spin_orbit_coupling_included": true, "bare_ionisation_energy_eV": 4.76, "bare_electron_affinity_eV": 1.3}, "film": {"formula": "HoTe", "space_group": "Fm-3m", "lattice_lengths_A": [6.089, 6.089, 6.089], "face": "(100)", "cells_in_the_ending": 1, "outer_planes_before_relaxing": "HoTe, HoTe at 3.0 Å", "on_the_relaxed_bare_face": "each element's outermost atom lies at a depth of 0.0 Å for Te and 0.7 Å for Ho", "note": "The lattice lengths are the unstrained crystal's, and the bare levels the strained film's.", "bare_work_function_eV": 3.27}, "fit": "4 cells of HoTe(100) on 5 of Sr₃Ti₂O₇(001), with [01-1] along [2-10], in 75.9 Å² and 152 atoms; the film is strained by +1.2% and +1.2% in the plane and +0.0% along its normal", "values": {"electron_barrier_eV": -0.02, "hole_barrier_eV": 3.47, "work_of_separation_J_per_m2": 0.81, "shortest_distance_across_A": 2.01, "interface_dipole_eV": 1.98}, "standard_errors": {"electron_barrier_eV": 0.2, "hole_barrier_eV": 0.2, "interface_dipole_eV": 0.2}, "definitions": {"electron_barrier_eV": "The substrate's conduction edge less the Fermi level.", "hole_barrier_eV": "The Fermi level less the substrate's valence edge.", "work_of_separation_J_per_m2": "The energy to part the interface into two relaxed slabs, with the film still strained.", "shortest_distance_across_A": "The shortest distance between an atom of the substrate and one of the film.", "interface_dipole_eV": "How far joining raises the film's levels against the substrate's, from where a common vacuum level puts them.", "standard_errors": "Rough allowances for tied endings, a field in a slab, charge in r²SCAN's bands or a semimetal's gap on the k-mesh. They aren't statistical, and leave out the method's own error."}, "search": ["the learned potential PET-MAD, with D3's dispersion, relaxed 32 placings, and has a work of separation of 0.70 J/m² for this one", "Sr₃Ti₂O₇ ends, before relaxing and in one cell of its face, in SrO, TiO₂ at 2.0 Å", "HoTe ends, before relaxing and in one cell of its face, in HoTe, HoTe at 3.0 Å", "the potential has no spin, and was given Y in place of Ho"], "other_endings": [], "bonding": "shortest distance across 2.01 Å (Ho–O, the film's atom first); contacts within 1.17 times their covalent radii and 0.7 Å of both atoms' shortest: Ho–O 2.6 per nm² at 2.01 Å, Te–Sr 6.6 per nm² at 3.40–3.89 Å, Ho–Sr 2.6 per nm² at 4.05–4.06 Å", "structure": {"cell_A": [[3.896, 7.792, 0.0], [-7.792, 3.896, 0.0], [0.0, 0.0, 44.8]], "symbols": "O Sr Ti O O Sr O O O Ti Sr O O Sr Ti O O Sr O O O Ti Sr O O Sr Ti O O Sr O O O Ti Sr O O Sr Ti O O Sr O O O Ti Sr O O Sr Ti O O Sr O O O Ti Sr O O Sr Ti O O Sr O O O Ti Sr O O Sr Ti O O Sr O O O Ti Sr O O Sr Ti O O Sr O O O Ti Sr O O Sr Ti O O Sr O O O Ti Sr O O Sr Ti O O Sr O O O Ti Sr O Ho Te Ho Te Ho Te Ho Te Ho Te Ho Te Ho Te Ho Te Ho Te Ho Te Ho Te Ho Te Ho Te Ho Te Ho Te Ho Te", "substrate_atoms": 120, "positions_from_the_learned_potential_A": [[-0.0, 7.79, 6.92], [-1.94, 5.85, 7.12], [-3.89, 3.9, 8.83], [-0.0, 5.84, 8.87], [-1.95, 7.79, 8.87], [-1.94, 5.85, 10.85], [-3.9, 3.89, 10.83], [-3.9, 5.84, 12.77], [-1.95, 3.9, 12.77], [-3.9, 3.9, 12.8], [-1.95, 5.84, 14.57], [-3.9, 3.9, 14.76], [-1.95, 5.84, 17.05], [-3.9, 3.9, 17.23], [-1.95, 5.84, 19.0], [-1.95, 7.79, 19.03], [-0.0, 5.84, 19.03], [-3.95, 3.94, 20.97], [-1.89, 5.79, 21.0], [-1.94, 3.81, 23.1], [-3.89, 5.85, 22.84], [-1.95, 5.84, 23.0], [-3.9, 3.97, 24.78], [-2.09, 5.92, 24.84], [-3.9, 3.89, 6.92], [-1.94, 9.74, 7.12], [-3.89, 7.79, 8.83], [-0.0, 9.74, 8.87], [-5.85, 3.89, 8.87], [-1.94, 9.74, 10.85], [-3.9, 7.79, 10.83], [-3.9, 9.74, 12.77], [-1.95, 7.79, 12.77], [-3.9, 7.79, 12.8], [-1.95, 9.74, 14.57], [-3.9, 7.79, 14.76], [-1.95, 9.74, 17.05], [-3.9, 7.79, 17.23], [-1.95, 9.74, 19.0], [-5.84, 3.9, 19.03], [-0.0, 9.74, 19.03], [-3.84, 7.76, 20.97], [-1.94, 9.74, 21.01], [-1.96, 7.8, 22.92], [-3.95, 9.76, 23.12], [-1.95, 9.74, 23.08], [-3.89, 7.72, 24.79], [-1.95, 9.73, 24.91], [-3.9, 7.79, 6.92], [-5.84, 5.85, 7.12], [-7.79, 3.9, 8.83], [-3.9, 5.84, 8.87], [1.95, 3.89, 8.87], [-5.84, 5.85, 10.85], [3.89, 7.79, 10.83], [0.0, 1.95, 12.77], [-5.84, 3.9, 12.77], [0.0, 0.0, 12.8], [-5.84, 5.84, 14.57], [-7.79, 3.9, 14.76], [-5.84, 5.84, 17.05], [0.0, 0.0, 17.23], [-5.84, 5.84, 19.0], [1.95, 3.9, 19.03], [-3.9, 5.84, 19.03], [-7.66, 3.89, 20.95], [-5.89, 5.89, 21.0], [-5.82, 3.89, 22.92], [-0.02, 1.93, 23.03], [-5.84, 5.86, 23.0], [-7.66, 4.0, 24.87], [-5.7, 5.78, 24.85], [3.89, 7.79, 6.92], [1.96, 5.85, 7.12], [0.01, 3.9, 8.83], [-3.9, 9.74, 8.87], [1.95, 7.79, 8.87], [1.95, 5.85, 10.85], [-0.0, 3.89, 10.83], [0.0, 5.84, 12.77], [-5.84, 7.79, 12.77], [0.0, 3.9, 12.8], [1.95, 5.84, 14.57], [0.0, 3.9, 14.76], [1.95, 5.84, 17.05], [0.0, 3.9, 17.23], [1.95, 5.84, 19.0], [1.95, 7.79, 19.03], [-3.9, 9.74, 19.03], [-0.0, 3.9, 20.96], [1.96, 5.92, 21.05], [1.95, 3.98, 23.11], [0.03, 5.86, 23.04], [1.95, 5.89, 22.83], [-0.0, 3.9, 24.88], [1.15, 5.84, 25.97], [-0.0, 3.89, 6.92], [-1.94, 1.95, 7.12], [0.01, 7.79, 8.83], [-0.0, 1.95, 8.87], [-1.95, 3.89, 8.87], [-1.94, 1.95, 10.85], [-0.0, 7.79, 10.83], [-3.9, 1.95, 12.77], [1.95, 7.79, 12.77], [0.0, 7.79, 12.8], [-1.95, 1.95, 14.57], [0.0, 7.79, 14.76], [-1.95, 1.95, 17.05], [0.0, 7.79, 17.23], [-1.95, 1.95, 19.0], [-1.95, 3.9, 19.03], [-0.0, 1.95, 19.03], [-0.13, 7.81, 20.95], [-1.96, 1.87, 21.05], [1.95, 7.79, 23.34], [-3.83, 1.92, 23.14], [-1.94, 1.91, 22.84], [-0.12, 7.7, 24.87], [-1.19, 1.96, 25.94], [-5.86, 6.83, 37.26], [-0.99, 1.96, 37.88], [-0.99, 1.96, 34.77], [-5.86, 6.83, 34.32], [-5.75, 6.87, 31.19], [-0.94, 1.93, 31.37], [-1.13, 1.98, 27.97], [-5.83, 6.77, 28.05], [-3.91, 10.72, 37.26], [0.96, 5.85, 37.88], [0.96, 5.85, 34.77], [-3.91, 10.73, 34.32], [-3.89, 10.61, 31.22], [0.91, 5.87, 31.38], [1.08, 5.83, 28.0], [-3.78, 10.72, 28.1], [-1.97, 4.88, 37.26], [-4.89, 3.9, 37.88], [-4.89, 3.91, 34.77], [-1.96, 4.88, 34.32], [-2.08, 4.83, 31.19], [-4.96, 3.94, 31.72], [-4.84, 3.93, 28.81], [-2.0, 4.94, 28.05], [-0.02, 8.77, 37.26], [-2.94, 7.8, 37.88], [-2.94, 7.8, 34.77], [-0.01, 8.78, 34.32], [-0.04, 8.89, 31.22], [-2.86, 7.77, 31.72], [-3.0, 7.77, 28.81], [-0.16, 8.78, 28.11]], "relaxed_positions_A": [[-0.0, 7.79, 6.92], [-1.94, 5.85, 7.12], [-3.89, 3.9, 8.83], [-0.0, 5.84, 8.87], [-1.95, 7.79, 8.87], [-1.94, 5.85, 10.85], [-3.9, 3.89, 10.83], [-3.9, 5.84, 12.77], [-1.95, 3.9, 12.77], [-3.9, 3.9, 12.8], [-1.95, 5.84, 14.57], [-3.9, 3.9, 14.76], [-1.95, 5.84, 17.05], [-3.9, 3.9, 17.23], [-1.95, 5.84, 19.0], [-1.95, 7.79, 19.03], [0.0, 5.84, 19.03], [-3.95, 3.94, 20.98], [-1.9, 5.79, 20.99], [-1.94, 3.81, 23.12], [-3.9, 5.85, 22.83], [-1.96, 5.84, 23.0], [-3.9, 3.97, 24.78], [-2.09, 5.94, 24.85], [-3.9, 3.89, 6.92], [-1.94, 9.74, 7.12], [-3.89, 7.79, 8.83], [-0.0, 9.74, 8.87], [-5.85, 3.89, 8.87], [-1.94, 9.74, 10.85], [-3.9, 7.79, 10.83], [-3.9, 9.74, 12.77], [-1.95, 7.79, 12.77], [-3.9, 7.79, 12.8], [-1.95, 9.74, 14.57], [-3.9, 7.79, 14.76], [-1.95, 9.74, 17.05], [-3.9, 7.79, 17.23], [-1.95, 9.74, 19.0], [-5.84, 3.9, 19.03], [0.0, 9.74, 19.03], [-3.84, 7.75, 20.98], [-1.95, 9.74, 21.0], [-1.97, 7.8, 22.9], [-3.96, 9.76, 23.13], [-1.95, 9.74, 23.08], [-3.89, 7.72, 24.78], [-1.95, 9.74, 24.92], [-3.9, 7.79, 6.92], [-5.84, 5.85, 7.12], [-7.79, 3.9, 8.83], [-3.9, 5.84, 8.87], [1.95, 3.89, 8.87], [-5.84, 5.85, 10.85], [3.89, 7.79, 10.83], [0.0, 1.95, 12.77], [-5.84, 3.9, 12.77], [0.0, 0.0, 12.8], [-5.84, 5.84, 14.57], [-7.79, 3.9, 14.76], [-5.84, 5.84, 17.05], [0.0, 0.0, 17.23], [-5.84, 5.84, 19.0], [1.95, 3.9, 19.03], [-3.9, 5.84, 19.03], [-7.66, 3.89, 20.96], [-5.9, 5.9, 20.99], [-5.82, 3.89, 22.9], [-0.02, 1.93, 23.03], [-5.83, 5.85, 23.0], [-7.67, 3.99, 24.85], [-5.7, 5.75, 24.85], [3.89, 7.79, 6.92], [1.96, 5.85, 7.12], [0.01, 3.9, 8.83], [-3.9, 9.74, 8.87], [1.95, 7.79, 8.87], [1.95, 5.85, 10.85], [-0.0, 3.89, 10.83], [0.0, 5.84, 12.77], [-5.84, 7.79, 12.77], [0.0, 3.9, 12.8], [1.95, 5.84, 14.57], [0.0, 3.9, 14.76], [1.95, 5.84, 17.05], [0.0, 3.9, 17.23], [1.95, 5.84, 19.0], [1.95, 7.79, 19.03], [-3.9, 9.74, 19.03], [-0.0, 3.9, 20.97], [1.96, 5.92, 21.05], [1.94, 3.98, 23.12], [0.02, 5.87, 23.03], [1.94, 5.88, 22.84], [-0.0, 3.9, 24.88], [1.2, 5.84, 25.94], [-0.0, 3.89, 6.92], [-1.94, 1.95, 7.12], [0.01, 7.79, 8.83], [-0.0, 1.95, 8.87], [-1.95, 3.89, 8.87], [-1.94, 1.95, 10.85], [-0.0, 7.79, 10.83], [-3.9, 1.95, 12.77], [1.95, 7.79, 12.77], [0.0, 7.79, 12.8], [-1.95, 1.95, 14.57], [0.0, 7.79, 14.76], [-1.95, 1.95, 17.05], [0.0, 7.79, 17.23], [-1.95, 1.95, 19.0], [-1.95, 3.9, 19.03], [0.0, 1.95, 19.03], [-0.13, 7.8, 20.96], [-1.96, 1.87, 21.05], [1.95, 7.79, 23.34], [-3.84, 1.93, 23.13], [-1.94, 1.91, 22.84], [-0.12, 7.71, 24.85], [-1.23, 1.96, 25.92], [-5.86, 6.82, 37.15], [-0.99, 1.95, 37.78], [-0.99, 1.95, 34.66], [-5.86, 6.83, 34.22], [-5.72, 6.85, 31.07], [-0.95, 1.94, 31.35], [-1.15, 1.97, 27.94], [-5.85, 6.75, 28.01], [-3.91, 10.72, 37.15], [0.96, 5.85, 37.78], [0.96, 5.85, 34.66], [-3.91, 10.72, 34.22], [-3.88, 10.6, 31.13], [0.91, 5.87, 31.36], [1.12, 5.83, 27.95], [-3.76, 10.73, 28.09], [-1.97, 4.87, 37.15], [-4.89, 3.9, 37.78], [-4.89, 3.9, 34.66], [-1.96, 4.88, 34.22], [-2.1, 4.85, 31.08], [-4.96, 3.94, 31.64], [-4.81, 3.94, 28.73], [-1.98, 4.95, 28.01], [-0.02, 8.77, 37.15], [-2.94, 7.8, 37.78], [-2.94, 7.8, 34.66], [-0.02, 8.78, 34.22], [-0.06, 8.89, 31.13], [-2.87, 7.77, 31.64], [-3.02, 7.76, 28.73], [-0.17, 8.76, 28.09]], "largest_force_eV_per_A": 0.032}, "notes_on_the_results": {"warnings": ["The Fermi level has reached r²SCAN's own conduction band, whose carriers hold it back, so the barriers are less sure. The edges are read just behind the relaxed atoms.", "A negative barrier's size isn't reliable, since the edges were corrected after the charge had settled, and the k-mesh misses the band's extremum. It means that there is little or no barrier, and that the other is about the gap.", "The joined cell has rearranged, moving an atom of O in Sr₃Ti₂O₇ by 1.3 Å, and another search could end elsewhere.", "The crystals have begun to react or mix, and the values include that. These atoms have lost at least half of their shortest bonds to their own crystal, and are bonded to the other: 2 O of Sr₃Ti₂O₇ (from Ti to Ho)."]}, "run_times": ["structure search with the learned potential PET-MAD and D3 (152 atoms): 173 s on 16 vCPUs (AMD EPYC).", "r²SCAN+rVV10 potentials and edges of a bulk crystal in our DFT code (12 atoms): 9 s on 16 vCPUs (AMD EPYC).", "HSE06 band edges of a bulk crystal in our DFT code (12 atoms): 14 s on 16 vCPUs (AMD EPYC).", "r²SCAN+rVV10 relaxation of a slab in our DFT code, 3 runs (32 to 152 atoms): 33 to 425 s each on 16 vCPUs (Intel Xeon).", "r²SCAN+rVV10 single point of a slab in our DFT code, 3 runs (32 to 152 atoms): 30 to 378 s each on 16 vCPUs (Intel Xeon)."]}